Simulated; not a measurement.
{"formula": "LaCuTe2", "space_group": "P-42_1m", "property": "effective masses", "method": {"name": "r²SCAN+rVV10 without spin–orbit coupling or phonons, as the bare bands' conductivity masses, averaged over each edge's carriers at 300 K", "program": "The DFT code and BoltzTraP2 26.3.1", "known_error": "In our tests against HSE06 with spin–orbit coupling, r²SCAN's mean masses were 8% off for the electrons of 12 semiconductors and 13% off for the holes of nine, which were mostly too light."}, "notes": ["A carrier's mass is the harmonic mean over directions.", "The distance to the next band is the least at one k-point, among the states within 0.1 eV of the edge.", "Spin–orbit coupling on its heavy atoms can change the masses markedly.", "Spin–orbit coupling splits a degenerate valence top, and can make the holes' density-of-states mass lighter.", "The remaining notes are on the crystal's structure and ground state.", "r²SCAN+rVV10 puts Cu's and Ag's filled d levels too high, so such a compound's gap is typically 0.6 to 1.1 eV too narrow, and can close."], "caution": "Some of these results are doubtful; see the notes after them.", "values": {"electron_mass_mₑ": 0.44, "electron_masses_by_direction_mₑ": {"in the ab plane": 0.53, "along c": 0.32}, "electron_density_of_states_mass_mₑ": 0.41, "effective_density_of_conduction_states_at_300_K_per_cm3": 6.7e+18, "conduction_bottom_at": "Γ", "distance_to_the_next_conduction_band_eV": 0.22, "hole_mass_mₑ": 1.0, "hole_masses_by_direction_mₑ": {"in the ab plane": 1.3, "along c": 0.7}, "hole_density_of_states_mass_mₑ": 2.0, "effective_density_of_valence_states_at_300_K_per_cm3": 7.1e+19, "valence_top_at": "A", "distance_to_the_next_valence_band_eV": 0.0}, "structure": {"cell": {"a": 7.096, "c": 5.071}, "sites": [["Cu", "2a", 0, 0, 0], ["La", "2c", 0, 0.5, 0.2974], ["Te", "4e", 0.197, 0.697, 0.7968]], "relaxed_in": "r²SCAN+rVV10", "starting_structure": "a guess, made by putting other elements into a structure that a learned potential had relaxed, and scaling its cell"}, "ground_state": {"method": "r²SCAN+rVV10", "program": "dft", "energy_above_hull_meV_per_atom": 231, "magnetic_order": "none"}, "notes_on_the_results": {"notes": ["Two bands meet at the valence top, to within 5 meV.", "HSE06 puts the valence top at Γ, so the holes' masses may differ from these.", "The remaining notes are on the crystal's structure and ground state.", "The crystal's relaxation moved far from the starting structure.", "Another structure of this formula, one built by analogy with a form of LaCuSe₂, in space group P2_1/c, lies 185 meV per atom below the crystal."]}, "run_times": {"this_property": ["r²SCAN+rVV10 single point with band energies, 2 runs (8 atoms, 48 k-points): 15 s (bands at 28 k-points) and 16 s (bands at 30 k-points) on 4 vCPUs (AMD EPYC).", "r²SCAN+rVV10 single point with band energies, 4 runs (8 atoms, 48 k-points): from 18 s (bands at 248 k-points) to 30 s (bands at 320 k-points) on 16 vCPUs (AMD EPYC), summing to 92 s.", "BoltzTraP2, band interpolation and Boltzmann transport (8 atoms, 6 bands, 436 irreducible k-points): 15 s on 4 vCPUs (AMD EPYC).", "Together these used 28 vCPU-minutes."]}}